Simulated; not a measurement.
{"material": "F-43m ZnS(110) on Pnma MoO₃(100)", "family": "junctions of semiconductors and insulators", "design": {"substrate": "MoO3", "film": "ZnS", "fit": 1}, "method": "One abrupt interface between two stoichiometric slabs in vacuum, at 0 K, with the film strained to the substrate. Indices are on the axes of each space group's standard setting. Each crystal was relaxed beforehand in r²SCAN+rVV10 in VASP. The learned potential PET-MAD ranked its faces and endings, and with D3 chose the arrangement, and but for magnetic metals and some other magnets set the film's thinning and inner displacements and each slab's far face, which DFT holds as they are. r²SCAN+rVV10 in our DFT code (PAW, 480 eV, dipole correction) relaxed up to 6 Å on each side of the interface, and the same atoms of each slab alone, for up to three pairs of endings. The values are those of the pair with the highest work of separation less the cost of its two cuts, which is the potential's less what the bare slabs gain in DFT. Band edges are those of the unstrained bulk crystals in HSE06, plus any spin–orbit shift from r²SCAN in VASP, lined up by the atoms' potentials in each slab's middle, and followed to the interface along any field there.", "check_against_measurements": {"summary": "The valence offsets were compared with published measurements on 103 pairs, whatever face was measured, and the conduction offsets on 40, many of them derived from measured gaps. They were 0.91 and 0.93 eV off (root mean square). Half of the valence offsets were within 0.38 eV, but 19 missed by over 1 eV, and the worst by 3.9 eV. Sorted afterwards, those with a face that is said to be made neutral by a partly filled plane, or with a warning of a field, did no better than predicting no change, and those with a gap of over 6 eV were about 1.2 eV off. The work and the dipole are unchecked. About a fifth of the library was added after this comparison: most of its magnets, ordered alloys and semimetals, every crystal of over 24 atoms, and those with Pr, Nd or a noble gas.", "properties": {"valence offset": {"bar": "missed, with a mean error in a change of 0.92 eV, against a bar of 0.35 and 1.76 for predicting no change", "least_change_taken_as_resolved": "0.95 eV"}, "conduction offset": {"bar": "missed, with a mean error in a change of 0.70 eV, against a bar of 0.35 and 1.42 for predicting no change", "least_change_taken_as_resolved": "0.95 eV"}}}, "known_limit": "Our DFT code often warns that a k-mesh, which is shifted off Γ, lacks the crystal's symmetry. For 107 bulk crystals with that warning, the HSE06 gaps were within 0.1 eV of VASP's. Its effect on the slabs is untested.", "warnings": ["Nothing tests how far the two crystals would react in time, or whether this interface could be grown. Other faces, endings or oxygen contents can give very different values."], "caution": "Some of these results are doubtful; see the notes after them.", "substrate": {"formula": "MoO3", "space_group": "Pnma", "lattice_lengths_A": [13.616, 3.687, 3.901], "face": "(100)", "cells_in_the_ending": 1, "outer_planes_before_relaxing": "O, MoO at 1.8 Å, O at 2.2 Å", "on_the_relaxed_bare_face": "each element's outermost atom lies at a depth of 0.0 Å for O and 1.7 Å for Mo", "hse06_gap_eV": 3.2, "r2scan_rvv10_gap_without_spin_orbit_coupling_eV": 2.25, "spin_orbit_coupling_included": true, "bare_ionisation_energy_eV": 9.57, "bare_electron_affinity_eV": 6.37}, "film": {"formula": "ZnS", "space_group": "F-43m", "lattice_lengths_A": [5.37, 5.37, 5.37], "face": "(110)", "cells_in_the_ending": 1, "outer_planes_before_relaxing": "ZnS, ZnS at 1.9 Å", "on_the_relaxed_bare_face": "each element's outermost atom lies at a depth of 0.0 Å for S and 0.5 Å for Zn", "note": "The lattice lengths are the unstrained crystal's, and the bare levels the strained film's.", "hse06_gap_eV": 3.4, "r2scan_rvv10_gap_without_spin_orbit_coupling_eV": 2.7, "spin_orbit_coupling_included": true, "bare_ionisation_energy_eV": 6.77, "bare_electron_affinity_eV": 3.36}, "fit": "2 cells of ZnS(110) on 3 of MoO₃(100), with [1-10] along [001], in 43.2 Å² and 112 atoms; the film is strained by +3.0% and +2.7% in the plane and −1.9% along its normal", "values": {"valence_offset_eV": 2.64, "conduction_offset_eV": 2.84, "work_of_separation_J_per_m2": 0.31, "shortest_distance_across_A": 2.18, "interface_dipole_eV": -0.16, "alignment": "staggered (type II), with the lower conduction edge in MoO₃ and the higher valence edge in ZnS"}, "standard_errors": {"valence_offset_eV": 0.2, "conduction_offset_eV": 0.2, "interface_dipole_eV": 0.2}, "definitions": {"valence_offset_eV": "The film's valence edge less the substrate's.", "conduction_offset_eV": "The film's conduction edge less the substrate's.", "work_of_separation_J_per_m2": "The energy to part the interface into two relaxed slabs, with the film still strained.", "shortest_distance_across_A": "The shortest distance between an atom of the substrate and one of the film.", "interface_dipole_eV": "How far joining raises the film's levels against the substrate's, from where a common vacuum level puts them.", "standard_errors": "Rough allowances for tied endings, a field in a slab, charge in r²SCAN's bands or a semimetal's gap on the k-mesh. They aren't statistical, and leave out the method's own error."}, "search": ["the learned potential PET-MAD, with D3's dispersion, relaxed 32 placings, and has a work of separation of 0.36 J/m² for this one", "MoO₃ ends, before relaxing and in one cell of its face, in O, MoO at 1.8 Å, O at 2.2 Å", "ZnS ends, before relaxing and in one cell of its face, in ZnS, ZnS at 1.9 Å"], "other_endings": [], "bonding": "shortest distance across 2.18 Å (Zn–O, the film's atom first); contacts within 1.17 times their covalent radii and 0.7 Å of both atoms' shortest: Zn–O 2.3 per nm² at 2.18 Å", "structure": {"cell_A": [[0.0, 3.901, 0.0], [-11.061, 0.0, 0.0], [0.0, 0.0, 51.84]], "symbols": "O Mo O O O O Mo O O Mo O O O O Mo O O Mo O O O O Mo O O Mo O O O O Mo O O Mo O O O O Mo O O Mo O O O O Mo O O Mo O O O O Mo O O Mo O O O O Mo O O Mo O O O O Mo O Zn S Zn S Zn S Zn S Zn S Zn S Zn S Zn S Zn S Zn S Zn S Zn S Zn S Zn S Zn S Zn S Zn S Zn S Zn S Zn S", "substrate_atoms": 72, "positions_from_the_learned_potential_A": [[-6.45, 0.11, 6.66], [-6.45, 0.28, 8.32], [-6.46, 2.02, 8.53], [-4.61, 3.89, 8.86], [-6.46, 0.0, 10.69], [-4.61, 1.88, 10.99], [-4.61, 3.61, 11.22], [-4.61, 3.77, 12.89], [-6.45, 1.82, 13.48], [-6.45, 1.65, 15.15], [-6.45, 3.82, 15.37], [-4.61, 1.95, 15.68], [-6.45, 1.95, 17.5], [-4.61, 0.08, 17.81], [-4.61, 2.25, 18.03], [-4.61, 2.08, 19.69], [-6.45, 0.13, 20.29], [-6.46, 0.29, 21.95], [-6.43, 2.02, 22.17], [-4.58, 3.89, 22.55], [-6.47, 3.89, 24.22], [-4.6, 1.87, 24.62], [-4.63, 3.59, 24.79], [-4.96, 3.8, 26.44], [-2.77, 0.11, 6.66], [-2.77, 0.28, 8.32], [-2.77, 2.02, 8.53], [-0.93, 3.89, 8.86], [-2.77, 0.0, 10.69], [-0.93, 1.88, 10.99], [-0.92, 3.61, 11.22], [-0.92, 3.77, 12.89], [-2.77, 1.82, 13.48], [-2.77, 1.65, 15.15], [-2.77, 3.82, 15.37], [-0.92, 1.95, 15.68], [-2.77, 1.95, 17.5], [-0.92, 0.08, 17.81], [-0.92, 2.25, 18.03], [-0.92, 2.08, 19.69], [-2.77, 0.13, 20.29], [-2.74, 0.27, 21.95], [-2.75, 2.01, 22.21], [-0.93, 3.88, 22.56], [-2.75, 3.89, 24.51], [-0.92, 1.88, 24.8], [-0.89, 3.61, 25.0], [-0.83, 3.78, 26.69], [-10.14, 0.11, 6.66], [-10.14, 0.28, 8.32], [-10.14, 2.02, 8.53], [-8.3, 3.89, 8.86], [-10.14, 0.0, 10.69], [-8.3, 1.88, 10.99], [-8.3, 3.61, 11.22], [-8.3, 3.77, 12.89], [-10.14, 1.82, 13.48], [-10.14, 1.65, 15.15], [-10.14, 3.82, 15.37], [-8.3, 1.95, 15.68], [-10.14, 1.95, 17.5], [-8.3, 0.08, 17.81], [-8.3, 2.25, 18.03], [-8.3, 2.08, 19.69], [-10.14, 0.13, 20.29], [-10.15, 0.28, 21.95], [-10.17, 2.01, 22.21], [-8.32, 3.9, 22.43], [-10.13, 3.89, 24.48], [-8.29, 1.87, 24.71], [-8.24, 3.6, 24.93], [-7.97, 3.76, 26.57], [-7.57, 1.84, 44.65], [-6.55, 3.79, 45.18], [-10.72, 3.79, 43.31], [-9.38, 1.83, 43.23], [-7.95, 1.83, 41.35], [-6.6, 3.78, 41.39], [-5.19, 3.77, 39.51], [-9.38, 1.82, 39.51], [-7.96, 1.82, 37.65], [-6.61, 3.77, 37.65], [-10.72, 3.77, 35.79], [-9.38, 1.82, 35.79], [-7.96, 1.82, 33.93], [-6.61, 3.77, 33.92], [-10.64, 3.78, 32.09], [-9.31, 1.83, 32.04], [-7.97, 1.82, 30.0], [-6.59, 3.78, 30.07], [-10.63, 3.78, 28.64], [-9.53, 1.83, 28.32], [-2.04, 1.84, 44.65], [-1.02, 3.79, 45.18], [-5.19, 3.79, 43.31], [-3.85, 1.83, 43.23], [-2.42, 1.83, 41.35], [-1.07, 3.78, 41.39], [-10.72, 3.77, 39.51], [-3.85, 1.82, 39.51], [-2.43, 1.82, 37.65], [-1.08, 3.77, 37.65], [-5.19, 3.77, 35.79], [-3.85, 1.82, 35.79], [-2.43, 1.82, 33.93], [-1.08, 3.77, 33.92], [-5.24, 3.78, 32.01], [-3.9, 1.83, 32.11], [-2.41, 1.83, 30.27], [-1.1, 3.78, 30.35], [-4.75, 3.79, 28.62], [-3.6, 1.84, 28.37]], "relaxed_positions_A": [[-6.45, 0.11, 6.66], [-6.45, 0.28, 8.32], [-6.46, 2.02, 8.53], [-4.61, 3.89, 8.86], [-6.46, 0.0, 10.69], [-4.61, 1.88, 10.99], [-4.61, 3.61, 11.22], [-4.61, 3.77, 12.89], [-6.45, 1.82, 13.48], [-6.45, 1.65, 15.15], [-6.45, 3.82, 15.37], [-4.61, 1.95, 15.68], [-6.45, 1.95, 17.5], [-4.61, 0.08, 17.81], [-4.61, 2.25, 18.03], [-4.61, 2.08, 19.69], [-6.45, 0.13, 20.29], [-6.46, 0.31, 21.95], [-6.44, 2.04, 22.15], [-4.59, 3.92, 22.51], [-6.46, 3.89, 24.16], [-4.61, 1.87, 24.6], [-4.64, 3.6, 24.78], [-5.0, 3.79, 26.41], [-2.77, 0.11, 6.66], [-2.77, 0.28, 8.32], [-2.77, 2.02, 8.53], [-0.93, 3.89, 8.86], [-2.77, 0.0, 10.69], [-0.93, 1.88, 10.99], [-0.92, 3.61, 11.22], [-0.92, 3.77, 12.89], [-2.77, 1.82, 13.48], [-2.77, 1.65, 15.15], [-2.77, 3.82, 15.37], [-0.92, 1.95, 15.68], [-2.77, 1.95, 17.5], [-0.92, 0.08, 17.81], [-0.92, 2.25, 18.03], [-0.92, 2.08, 19.69], [-2.77, 0.13, 20.29], [-2.75, 0.29, 21.95], [-2.75, 2.03, 22.18], [-0.93, 3.9, 22.54], [-2.76, 3.9, 24.44], [-0.92, 1.89, 24.73], [-0.9, 3.62, 24.93], [-0.8, 3.78, 26.61], [-10.14, 0.11, 6.66], [-10.14, 0.28, 8.32], [-10.14, 2.02, 8.53], [-8.3, 3.89, 8.86], [-10.14, 0.0, 10.69], [-8.3, 1.88, 10.99], [-8.3, 3.61, 11.22], [-8.3, 3.77, 12.89], [-10.14, 1.82, 13.48], [-10.14, 1.65, 15.15], [-10.14, 3.82, 15.37], [-8.3, 1.95, 15.68], [-10.14, 1.95, 17.5], [-8.3, 0.08, 17.81], [-8.3, 2.25, 18.03], [-8.3, 2.08, 19.69], [-10.14, 0.13, 20.29], [-10.16, 0.29, 21.95], [-10.17, 2.03, 22.18], [-8.32, 3.92, 22.46], [-10.15, 3.9, 24.36], [-8.3, 1.87, 24.59], [-8.26, 3.61, 24.81], [-8.01, 3.78, 26.44], [-7.55, 1.84, 44.56], [-6.53, 3.79, 45.09], [-10.7, 3.79, 43.22], [-9.36, 1.84, 43.15], [-7.93, 1.83, 41.26], [-6.58, 3.78, 41.3], [-5.17, 3.78, 39.43], [-9.36, 1.83, 39.43], [-7.94, 1.83, 37.56], [-6.59, 3.78, 37.56], [-10.7, 3.78, 35.7], [-9.36, 1.83, 35.7], [-7.94, 1.83, 33.84], [-6.59, 3.78, 33.84], [-10.63, 3.78, 32.02], [-9.3, 1.83, 31.95], [-7.96, 1.83, 29.94], [-6.59, 3.78, 30.0], [-10.61, 3.79, 28.54], [-9.49, 1.83, 28.19], [-2.02, 1.84, 44.56], [-1.0, 3.79, 45.09], [-5.17, 3.79, 43.22], [-3.83, 1.84, 43.15], [-2.4, 1.83, 41.26], [-1.05, 3.78, 41.3], [-10.7, 3.78, 39.43], [-3.83, 1.83, 39.43], [-2.41, 1.83, 37.56], [-1.06, 3.78, 37.56], [-5.17, 3.78, 35.7], [-3.83, 1.83, 35.7], [-2.41, 1.83, 33.84], [-1.06, 3.78, 33.84], [-5.22, 3.78, 31.94], [-3.87, 1.83, 32.01], [-2.38, 1.84, 30.18], [-1.08, 3.79, 30.24], [-4.74, 3.79, 28.58], [-3.59, 1.84, 28.26]], "largest_force_eV_per_A": 0.069}, "notes_on_the_results": {"warnings": ["In r²SCAN's narrower gaps the two crystals' bands overlap, so charge that passes between them may make the offsets too small."]}, "run_times": ["structure search with the learned potential PET-MAD and D3 (112 atoms): 274 s on 16 vCPUs (AMD EPYC).", "r²SCAN+rVV10 potentials and edges of a bulk crystal in our DFT code, 2 runs (2 to 16 atoms): 4 to 6 s each on 16 vCPUs (AMD EPYC).", "HSE06 band edges of a bulk crystal in our DFT code, 2 runs (2 to 16 atoms): 9 to 13 s each on 16 vCPUs (Intel Xeon).", "r²SCAN+rVV10 relaxation of a slab in our DFT code, 3 runs (40 to 112 atoms): 25 to 424 s each on 16 vCPUs (AMD EPYC).", "r²SCAN+rVV10 single point of a slab in our DFT code, 3 runs (40 to 112 atoms): 20 to 149 s each on 16 vCPUs (AMD EPYC, Intel Xeon)."]}